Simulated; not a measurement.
{"title": "Rh dissolved in Ta₅N₆", "series": ["Guests in Ta₅N₆, between the sites", "Guests in Ta₅N₆, on the N site", "Guests in Ta₅N₆, on the Ta site", "Rh in conducting nitrides, between the sites", "Rh in conducting nitrides, on a metal's site", "Rh in conducting nitrides, on a non-metal's site"], "method": "Plane-wave PAW DFT in our DFT code, in a neutral periodic cell of the ideal crystal, of fixed size, at 0 K, with no zero-point energy or spin–orbit coupling. The learned potentials PET-MAD-S 1.6 and PET-OMat-S 1.0 proposed starting structures, and give none of the values. r²SCAN relaxed them with quicker settings: a 2×2×1 k-mesh, a smearing of 0.2 eV, coarser grids, larger cores for a host's late metals, and plane waves that fade out around 390 eV. r²SCAN's energies are single points at those structures, on a 7×7×3 mesh (interpolated from a coarser one) with that cutoff at 510 eV and a search for lower electronic and magnetic states, and are extrapolated from a smearing of 0.1 eV to none. PBEsol, RPBE and optB86b-vdW gave single points on the coarse mesh, with spin only where r²SCAN has moments and with those structures stretched to each one's own lattice, and take r²SCAN's correction for the mesh. Tantalum has 13 valence electrons.", "definitions": "A solution energy is that of putting one guest atom in the crystal, and is positive where that costs energy. The guest comes from face-centred cubic Rh. A removed host atom joins its own pure element (body-centred cubic Ta; N₂ gas), so energies for different sites aren't for one equilibrium. A relaxation volume is by how much the defect would swell the crystal at a fixed shape (which the bulk modulus also assumes), from the cell's pressure. The strain energy is roughly what that swelling would take off the solution energy, and hasn't been taken off.", "known_errors": "These solution energies haven't been checked against measurements. In tests, a final mesh 1.6 times as dense moved 9 solution energies by 0.03 eV on average (0.9% of their size, and 0.06 eV at most). Cells of twice the size moved 15 solution energies by 0.05 eV on average (1.4% of their size, and 0.19 eV at most). VASP in our DFT code's place moved 9 solution energies by 0.01 eV on average (0.3% of their size, and 0.03 eV at most).", "host": {"name": "Ta₅N₆", "structure": "Nb₅N₆ type, with ordered metal vacancies", "space_group": "P6_3/mcm (193)", "r²SCAN lattice constants, Å": [5.186, 5.186, 10.42], "r²SCAN bulk modulus, GPa": 306, "supercell": "176 sites, at least 10.37 Å from their images", "formation energy, eV per atom": {"r²SCAN": -1.3, "PBEsol": -1.31, "RPBE": -0.93, "optB86b-vdW": -1.3}, "r²SCAN mean Bader charges, e": {"Ta": 2.05, "N": -1.71}}, "sites": {"on the Ta site": {"solution energy, eV": {"against pure Ta": {"r²SCAN": 2.87, "PBEsol": 3.68, "RPBE": 3.05, "optB86b-vdW": 3.48}}, "agreement": "r²SCAN, PBEsol, RPBE and optB86b-vdW put it from 2.87 to 3.68 eV, a spread of 28% of r²SCAN's value.", "in r²SCAN": {"guest's nearest atoms' distances, Å": {"N": [2.23, 2.23, 2.23, 2.23, 2.23, 2.23], "Ta": [2.78, 2.79, 2.79]}, "guest's Bader charge, e": 0.67, "guest's Bader volume, Å³": 12.8, "guest's moment, μB": 1.25, "relaxation volume, Å³": 2.3, "those distances in the perfect crystal, Å": {"N": [2.13, 2.13, 2.13, 2.13, 2.13, 2.13]}, "guest's distance from the site, Å": 0.0, "largest move of a host atom, Å": 0.21, "strain energy of the fixed cell, eV": 0.0, "atoms around the guest (x y z from it, Å)": "N -0.84 -1.55 1.36; N 0.93 1.50 -1.36; N -1.77 0.05 -1.36; N 1.77 0.06 1.36; N -0.93 1.50 1.36; N 0.84 -1.56 -1.36; Ta 0.00 -2.78 0.00; Ta 2.41 1.39 0.00; Ta -2.41 1.39 0.00; Ta 0.92 -1.49 2.63; Ta -0.92 -1.49 -2.63; Ta -1.75 -0.04 2.63; Ta 1.75 -0.04 -2.63; Ta 0.84 1.54 2.63; Ta -0.84 1.54 -2.63", "each Wyckoff site's energy over the lowest, with the quicker settings, eV": [["4d", 0.0], ["6g", 0.62]]}}, "on the N site": {"solution energy, eV": {"against pure N": {"r²SCAN": 3.6, "PBEsol": 3.74, "RPBE": 3.07, "optB86b-vdW": 3.66}}, "agreement": "r²SCAN, PBEsol, RPBE and optB86b-vdW put it from 3.07 to 3.74 eV, a spread of 19% of r²SCAN's value.", "in r²SCAN": {"guest's nearest atoms' distances, Å": {"N": [2.42, 2.43, 2.45, 2.45], "Ta": [2.48, 2.48, 2.58, 2.58, 3.13, 3.14]}, "guest's Bader charge, e": -0.59, "guest's Bader volume, Å³": 15.6, "guest's moment, μB": 0.0, "relaxation volume, Å³": 6.4, "those distances in the perfect crystal, Å": {"Ta": [2.13, 2.13, 2.18, 2.18, 2.19], "N": [2.68]}, "guest's distance from the site, Å": 1.2, "largest move of a host atom, Å": 0.11, "strain energy of the fixed cell, eV": 0.02, "atoms around the guest (x y z from it, Å)": "N -1.71 -1.56 0.70; N -1.71 1.57 0.70; N 0.10 -1.56 -1.89; N 0.09 1.57 -1.88; Ta 1.91 -1.49 -0.53; Ta 1.91 1.50 -0.52; Ta 0.03 -1.50 2.10; Ta 0.03 1.51 2.10; Ta -0.73 -2.98 -0.58; Ta -0.73 2.99 -0.58; N -2.56 0.01 -1.84; N 0.92 -2.98 0.71; N 0.92 2.99 0.71; Ta -2.47 0.00 2.07; N 2.64 0.00 -1.85; Ta 0.90 0.00 -3.20; Ta 2.75 0.00 1.98; N 0.97 0.00 3.30"}}, "added, as an interstitial": {"solution energy, eV": {"r²SCAN": 3.99, "PBEsol": 4.05, "RPBE": 4.07, "optB86b-vdW": 3.96}, "agreement": "r²SCAN, PBEsol, RPBE and optB86b-vdW put it from 3.96 to 4.07 eV, a spread of 3% of r²SCAN's value.", "in r²SCAN": {"form": "The guest lies off the sites, 1.62 Å from the nearest.", "guest's nearest atoms' distances, Å": {"N": [1.94, 2.2, 2.33, 2.39]}, "guest's Bader charge, e": 0.06, "guest's Bader volume, Å³": 13.5, "guest's moment, μB": 0.0, "relaxation volume, Å³": 11.4, "atoms around the guest (x y z from it, Å)": "N 1.69 0.20 0.92; N -1.38 -1.47 0.88; N -1.33 1.72 0.84; N 0.48 -1.40 -1.89; N 0.48 1.77 -1.82; Ta 2.15 -1.42 -0.46; Ta 0.44 -1.35 2.29; Ta 2.14 1.62 -0.49; Ta -0.28 -2.73 -0.42; Ta 0.45 1.59 2.24; N -2.20 0.17 -1.72; Ta -2.08 0.14 2.22; Ta -0.40 3.18 -0.42; N 1.33 -2.81 0.94; Ta 1.27 0.18 -3.12; N 1.30 3.06 0.86; N 2.97 0.16 -1.74; Ta -3.11 -1.45 -0.45; Ta -3.03 1.66 -0.47", "strain energy of the fixed cell, eV": 0.06}}}, "notes_on_the_results": {"doubts": ["In r²SCAN this ideal crystal would gain by forming vacancies at any chemical potentials, so a real one probably differs from it, and nothing is given for an equilibrium."]}, "run_times": ["r²SCAN relaxation of the perfect supercell, in our DFT code (176 atoms): 78 s on 16 vCPUs (AMD EPYC).", "r²SCAN single points at the full cutoff, on the fine mesh with a search for lower electronic states, and on the coarse mesh, in our DFT code (176 atoms): 936 s on 32 vCPUs (Intel Xeon).", "single points in PBEsol, RPBE, optB86b-vdW, in our DFT code (176 atoms): 136 s on 8 vCPUs (AMD EPYC).", "relaxations of a reference crystal or molecule in each functional, in our DFT code, 8 runs (1 to 22 atoms): 5 to 45 s each on 8 vCPUs (AMD EPYC).", "a search for single sites' forms with the learned potential PET-MAD-S 1.6, which only proposes structures, 2 runs (176 atoms): 124 to 351 s each on 4 vCPUs (AMD EPYC).", "r²SCAN relaxations of one site, in our DFT code, 2 runs (176 atoms): 415 to 2,493 s each on 8 vCPUs (AMD EPYC 9755, Intel Xeon 6975P-C).", "r²SCAN single points at the full cutoff, on the fine mesh with a search for lower electronic states, and on the coarse mesh, in our DFT code, 6 runs (176 to 177 atoms): 37 to 50 s each on one H100.", "single points in PBEsol, RPBE, optB86b-vdW, in our DFT code, 3 runs (176 to 177 atoms): 11 to 34 s each on one H100.", "a search for forms and paths with the learned potential PET-MAD-S 1.6, which only proposes structures (177 atoms): 8,629 s on 8 vCPUs (Intel Xeon).", "a stretch of the search for the lowest path, which is many r²SCAN relaxations and elastic bands, in our DFT code, 2 runs (177 atoms): 1,292 to 2,573 s each on one H100.", "a search for forms and paths with the learned potential PET-OMat-S 1.0, which only proposes structures (177 atoms): 9,531 s on 8 vCPUs (AMD EPYC)."]}